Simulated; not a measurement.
{"property": "segregation of a dopant, solute or vacancy to a planar fault", "host": "InP", "host_structure": "zinc-blende", "fault": "antiphase boundary on (1 1 0)", "guest": "Ge on a site of P, at a charge of −1", "series": ["Guests on sites of P at the antiphase boundary on (1 1 0) in zinc-blende InP"], "definition": "A segregation energy is that of the cell with the guest at a site, less that with it at the reference, 7.3 Å from the fault's middle. A negative one means that the fault binds the guest. The two elements change places across the boundary, so that as built like atoms bond, as many of each. As the clean fault relaxed, its two sides moved 0.7 Å sideways from the ideal structure's. The cell has a uniform background of opposite charge, and no free carriers. The record is for this charge alone, which needn't be the stable one.", "method": "r²SCAN, with plane waves and PAW, in a fixed periodic cell of 192 sites, in which the faults lie 17 Å apart and the guest 11.8 Å from its images. The learned potential PET-MAD, which knows no charge, relaxed 16 starts, with the guest or its neighbours pushed off each site. r²SCAN relaxed every atom, from each ideal site, shaken and without symmetry. The plane waves faded out smoothly about a cutoff of 360 eV, with Gaussian smearing of 0.01 eV, and energies are taken to zero width. The k-mesh was 2×2×1, shifted off Γ. The DFT code's search for lower electronic states ran on each final structure, and included magnetic ones. HSE06 and PBEsol repeated the main sites as single points on r²SCAN's structures, at 300 and 300 eV. The structures were scaled by 0.995 for PBEsol, which brings the pure host to that functional's own volume. There is no spin–orbit coupling, and no vibration or temperature. Neighbours are listed out to 3.12 Å, or to 1.22 times the nearest one's distance if that is more.", "known_errors": "No segregation energy has been checked against a measurement. Wider or longer cells moved ten guests' energies by 0.003 eV (3%) on average, and at most by 0.019. A search with about three times the starts, and harder shakes, changed one of 32 cases drawn at random by over 0.01 eV: an interstitial H, by 0.08. None of those guests had a lone pair.", "doubts": ["Some of these results are doubtful; see the notes after them."], "segregation_energy_on_the_site_nearest_the_fault's_middle_eV": {"r2SCAN": -0.419, "HSE06": -0.422, "PBEsol": -0.367}, "agreement": "The methods agree on the sign. They span 0.055, or 14% of their mean size.", "sites": [{"height_ang": -1.0, "segregation_energy_eV": {"r2SCAN": -0.419, "HSE06": -0.422, "PBEsol": -0.367}, "r2SCAN": {"without_the_guest": {"neighbours_ang": "1 P at 2.219, 2 In at 2.594, 1 In at 2.616", "bader_charge_e": -0.66}, "neighbours_ang": "1 P at 2.347, 2 In at 2.588, 1 In at 2.606", "move_off_the_site_ang": 0.02, "bader_charge_e": -0.23, "gap_on_a_mesh_that_misses_the_band_edges_eV": 1.25}}, {"height_ang": -3.2, "segregation_energy_eV": {"r2SCAN": 0.053, "HSE06": 0.057, "PBEsol": 0.045}, "r2SCAN": {"without_the_guest": {"neighbours_ang": "1 In at 2.545, 3 In at 2.553", "bader_charge_e": -0.98}, "neighbours_ang": "2 In at 2.554, 2 In at 2.559", "move_off_the_site_ang": 0.01, "bader_charge_e": -0.58, "gap_on_a_mesh_that_misses_the_band_edges_eV": 1.3}}, {"height_ang": -5.18, "segregation_energy_eV": {"r2SCAN": -0.056}, "r2SCAN": {"without_the_guest": {"neighbours_ang": "2 In at 2.558, 1 In at 2.564, 1 In at 2.573", "bader_charge_e": -0.97}, "neighbours_ang": "2 In at 2.558, 2 In at 2.572", "move_off_the_site_ang": 0.02, "bader_charge_e": -0.58, "gap_on_a_mesh_that_misses_the_band_edges_eV": 1.41}}, {"height_ang": -7.35, "role": "the reference", "stands_at_eV": 0.0, "r2SCAN": {"without_the_guest": {"neighbours_ang": "1 In at 2.551, 3 In at 2.559", "bader_charge_e": -0.97}, "neighbours_ang": "4 In at 2.559", "move_off_the_site_ang": 0.01, "bader_charge_e": -0.58, "gap_on_a_mesh_that_misses_the_band_edges_eV": 1.48}}], "clean_fault_r2SCAN": {"energy_mJ_per_m2": 469, "expansion_along_the_normal_ang": 0.007, "volume_for_each_site_ang3": 25.77}, "perfect_crystal_r2SCAN": {"space_group": "F-43m (216)", "unstrained_cell_to_which_the_indices_refer": {"a_ang": 5.907, "b_ang": 5.907, "c_ang": 5.907, "alpha": 90.0, "beta": 90.0, "gamma": 90.0}, "bulk_modulus_at_fixed_shape_and_sites_GPa": 68, "unstrained_gap_eV": 1.03}, "structures_r2SCAN": {"about": "The atoms are those nearest the guest, in Å from it, with z along the fault's normal.", "cell_ang": [[0.0, 11.814, 0.0], [-12.53, 0.0, 0.0], [0.0, 0.0, 33.429]], "at_a_height_of_-1.0_ang": ["Ge 0.000 0.000 0.000", "P -0.001 1.045 2.101", "In -2.100 -1.512 -0.044", "In 2.100 -1.512 -0.044", "In -0.001 1.605 -2.053", "In 2.071 2.538 2.036", "In -2.074 2.538 2.036", "In -0.001 -0.557 4.099", "P -0.001 0.122 -4.188", "P 2.105 -2.871 -2.212", "P -2.107 -2.871 -2.212", "P 4.195 0.013 -0.002", "P -4.195 0.013 -0.002", "P 2.091 3.087 -2.224", "P -2.093 3.087 -2.225", "In -2.118 -3.376 1.972", "In 2.116 -3.376 1.972", "P 4.170 0.999 1.986", "P -4.173 0.999 1.986"], "at_the_reference": ["Ge 0.000 0.000 0.000", "In 2.084 -1.480 0.094", "In 0.000 1.495 2.076", "In -2.084 -1.480 0.094", "In 0.001 1.485 -2.088", "P 2.110 -2.975 -2.007", "P -2.110 -2.976 -2.007", "P -2.091 2.981 -2.026", "P 2.092 2.982 -2.026", "P 4.186 -0.009 0.013", "P -4.186 -0.009 0.013", "P 0.000 0.035 4.187", "P 0.000 0.015 -4.210", "P 2.109 -2.975 2.197", "P -2.109 -2.975 2.197", "P 2.093 2.981 2.209", "P -2.093 2.982 2.209"]}, "notes_on_the_results": {"doubts": ["The two farthest sites differ by 0.056 eV, or 13% of the largest energy near the fault, so the reference is that uncertain."]}, "run_times": ["r²SCAN relaxation of the perfect crystal, in the DFT code (2 atoms): 7 s on 8 vCPUs (AMD EPYC).", "a search of a boundary's structures on the learned potential PET-MAD (32 atoms): 33 s on 16 vCPUs (Intel Xeon).", "r²SCAN relaxation of a fault, with single points of it and of the perfect crystal, in the DFT code (32 atoms): 157 s on 16 vCPUs (AMD EPYC).", "a search of a guest's sites and forms on the learned potential PET-MAD (192 atoms): 53 s on 16 vCPUs (Intel Xeon).", "r²SCAN runs of the wide cell without a guest, in the DFT code, 2 runs (192 atoms): 33 to 101 s each on 16 vCPUs (AMD EPYC, Intel Xeon).", "r²SCAN relaxation and single point of a guest at one site, in the DFT code, 4 runs (192 atoms): 295 to 530 s each on 16 vCPUs (AMD EPYC, Intel Xeon).", "HSE06 single points on r²SCAN's structures, in the DFT code (192 atoms): 2,082 s on 32 vCPUs (AMD EPYC 9755).", "PBEsol search for the perfect crystal's volume, in the DFT code (2 atoms): 4 s on 8 vCPUs (AMD EPYC).", "PBEsol single points on r²SCAN's structures, in the DFT code, 3 runs (192 atoms): 137 to 247 s each on 16 vCPUs (AMD EPYC, Intel Xeon)."]}